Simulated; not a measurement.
{"series": "Guests on sites of P at the intrinsic stacking fault on (1 1 1) in zinc-blende InP", "what_changes": "the guest", "about": "These values are gathered from the members' own records, and the series may have further members that aren't given here. A pair of members is compared in the methods that have both. The methods disagree on it if two put it in opposite orders, each by more than any stated margin, and it's otherwise too close to tell if one is within that margin. Signs are counted likewise. A percentage is null where the mean size is within the margin. Agreement between methods doesn't show that they're right.", "quantities": [{"quantity": "the segregation energy on the site nearest the fault's middle, in eV", "methods_and_checks": [{"for": ["a vacancy of P, at a charge of +1", "O on a site of P, at a charge of +1", "S on a site of P, at a charge of +1", "Se on a site of P, at a charge of +1", "Te on a site of P, at a charge of +1"], "about": "Each energy is against a site far from the fault, and is negative where the fault binds the guest. The fault is polar: in r²SCAN an electron's potential energy steps by +0.033 eV across it, as the height rises towards the cation face. So a positive guest lies 0.033 eV higher anywhere below the fault, until free carriers screen the step. Its energies are shifted to count from the crystal on the other side, with the repeated cell's own field taken out. Every method takes r²SCAN's step, so they agree more than they otherwise would. r²SCAN relaxed a member in VASP 6.6.1, with plane waves and PAW, and any other functional is a single point on that structure, scaled to its own volume but for HSE06, which had one k-point and adds r²SCAN's change from that to its mesh. No segregation energy has been checked against a measurement. Any checks and tests that are quoted were made in another program, our DFT code, on like cells. On 33 cases in semiconductors, the two programs' segregation energies differed on average by 0.005 eV (2%) in r²SCAN and 0.004 (2%) in HSE06, and at most by 0.04 of 1.5 eV."}, {"for": ["C on a site of P, at a charge of −1", "Si on a site of P, at a charge of −1", "Ge on a site of P, at a charge of −1", "Sn on a site of P, at a charge of −1"], "about": "Each energy is against a site far from the fault, and is negative where the fault binds the guest. The fault is polar: in r²SCAN an electron's potential energy steps by +0.033 eV across it, as the height rises towards the cation face. So a negative guest lies 0.033 eV higher anywhere above the fault, until free carriers screen the step. Its energies are shifted to count from the crystal on the other side, with the repeated cell's own field taken out. Every method takes r²SCAN's step, so they agree more than they otherwise would. r²SCAN relaxed a member in VASP 6.6.1, with plane waves and PAW, and any other functional is a single point on that structure, scaled to its own volume but for HSE06, which had one k-point and adds r²SCAN's change from that to its mesh. No segregation energy has been checked against a measurement. Any checks and tests that are quoted were made in another program, our DFT code, on like cells. On 33 cases in semiconductors, the two programs' segregation energies differed on average by 0.005 eV (2%) in r²SCAN and 0.004 (2%) in HSE06, and at most by 0.04 of 1.5 eV."}, {"for": ["N on a site of P, neutral", "As on a site of P, neutral", "Sb on a site of P, neutral", "Bi on a site of P, neutral"], "about": "Each energy is against a site far from the fault, and is negative where the fault binds the guest. r²SCAN relaxed a member in VASP 6.6.1, with plane waves and PAW, and any other functional is a single point on that structure, scaled to its own volume but for HSE06, which had one k-point and adds r²SCAN's change from that to its mesh. No segregation energy has been checked against a measurement. Any checks and tests that are quoted were made in another program, our DFT code, on like cells. On 33 cases in semiconductors, the two programs' segregation energies differed on average by 0.005 eV (2%) in r²SCAN and 0.004 (2%) in HSE06, and at most by 0.04 of 1.5 eV."}], "members": [{"member": "a vacancy of P, at a charge of +1", "note": "The two farthest sites differ by 0.058 eV, or 83% of the largest energy near the fault, so the reference is that uncertain. The lowest form found isn't the same at every site, so a lower one may have been missed at some.", "r2SCAN": -0.07, "HSE06": -0.099, "PBEsol": -0.056}, {"member": "C on a site of P, at a charge of −1", "r2SCAN": 0.036, "HSE06": 0.029, "PBEsol": 0.035}, {"member": "N on a site of P, neutral", "r2SCAN": 0.001, "HSE06": -0.007, "PBEsol": -0.001}, {"member": "O on a site of P, at a charge of +1", "r2SCAN": 0.006, "HSE06": -0.001, "PBEsol": 0.004}, {"member": "Si on a site of P, at a charge of −1", "r2SCAN": 0.029, "HSE06": 0.028, "PBEsol": 0.029}, {"member": "S on a site of P, at a charge of +1", "r2SCAN": 0.007, "HSE06": 0.009, "PBEsol": 0.007}, {"member": "Ge on a site of P, at a charge of −1", "r2SCAN": 0.028, "HSE06": 0.027, "PBEsol": 0.029}, {"member": "As on a site of P, neutral", "r2SCAN": 0.0, "HSE06": 0.001, "PBEsol": 0.0}, {"member": "Se on a site of P, at a charge of +1", "r2SCAN": 0.008, "HSE06": 0.011, "PBEsol": 0.009}, {"member": "Sn on a site of P, at a charge of −1", "r2SCAN": 0.017, "HSE06": 0.018, "PBEsol": 0.018}, {"member": "Sb on a site of P, neutral", "r2SCAN": -0.005, "HSE06": -0.002, "PBEsol": -0.005}, {"member": "Te on a site of P, at a charge of +1", "r2SCAN": 0.005, "HSE06": 0.01, "PBEsol": 0.005}, {"member": "Bi on a site of P, neutral", "r2SCAN": -0.007, "HSE06": -0.004, "PBEsol": -0.006}], "agreement": {"margin": 0.01, "all methods": {"on_each_member's_sign": {"agree": 5, "disagree": 0, "too_close_to_tell": 8}, "on_each_pair's_order": {"agree": 47, "disagree": 0, "too_close_to_tell": 31}}, "HSE06 against r2SCAN": {"on_each_member's_sign": {"agree": 5, "disagree": 0, "too_close_to_tell": 8}, "on_each_pair's_order": {"agree": 47, "disagree": 0, "too_close_to_tell": 31}, "mean_difference": -0.00269, "mean_absolute_difference_as_percent_of_the_mean_size": 32.4, "mean_absolute_difference_in_changes_between_members_as_percent_of_their_mean_size": 33.2}, "PBEsol against r2SCAN": {"on_each_member's_sign": {"agree": 5, "disagree": 0, "too_close_to_tell": 8}, "on_each_pair's_order": {"agree": 50, "disagree": 0, "too_close_to_tell": 28}, "mean_difference": 0.001, "mean_absolute_difference_as_percent_of_the_mean_size": 10.5, "mean_absolute_difference_in_changes_between_members_as_percent_of_their_mean_size": 12.2}}}, {"quantity": "the segregation energy on the next site, 3.0 Å from the fault's middle, in eV", "methods_and_checks": [{"for": ["a vacancy of P, at a charge of +1", "O on a site of P, at a charge of +1", "S on a site of P, at a charge of +1", "Se on a site of P, at a charge of +1", "Te on a site of P, at a charge of +1"], "about": "Each energy is against a site far from the fault, and is negative where the fault binds the guest. The fault is polar: in r²SCAN an electron's potential energy steps by +0.033 eV across it, as the height rises towards the cation face. So a positive guest lies 0.033 eV higher anywhere below the fault, until free carriers screen the step. Its energies are shifted to count from the crystal on the other side, with the repeated cell's own field taken out. Every method takes r²SCAN's step, so they agree more than they otherwise would. r²SCAN relaxed a member in VASP 6.6.1, with plane waves and PAW, and any other functional is a single point on that structure, scaled to its own volume but for HSE06, which had one k-point and adds r²SCAN's change from that to its mesh. No segregation energy has been checked against a measurement. Any checks and tests that are quoted were made in another program, our DFT code, on like cells. On 33 cases in semiconductors, the two programs' segregation energies differed on average by 0.005 eV (2%) in r²SCAN and 0.004 (2%) in HSE06, and at most by 0.04 of 1.5 eV."}, {"for": ["C on a site of P, at a charge of −1", "Si on a site of P, at a charge of −1", "Ge on a site of P, at a charge of −1", "Sn on a site of P, at a charge of −1"], "about": "Each energy is against a site far from the fault, and is negative where the fault binds the guest. The fault is polar: in r²SCAN an electron's potential energy steps by +0.033 eV across it, as the height rises towards the cation face. So a negative guest lies 0.033 eV higher anywhere above the fault, until free carriers screen the step. Its energies are shifted to count from the crystal on the other side, with the repeated cell's own field taken out. Every method takes r²SCAN's step, so they agree more than they otherwise would. r²SCAN relaxed a member in VASP 6.6.1, with plane waves and PAW, and any other functional is a single point on that structure, scaled to its own volume but for HSE06, which had one k-point and adds r²SCAN's change from that to its mesh. No segregation energy has been checked against a measurement. Any checks and tests that are quoted were made in another program, our DFT code, on like cells. On 33 cases in semiconductors, the two programs' segregation energies differed on average by 0.005 eV (2%) in r²SCAN and 0.004 (2%) in HSE06, and at most by 0.04 of 1.5 eV."}, {"for": ["N on a site of P, neutral", "As on a site of P, neutral", "Sb on a site of P, neutral", "Bi on a site of P, neutral"], "about": "Each energy is against a site far from the fault, and is negative where the fault binds the guest. r²SCAN relaxed a member in VASP 6.6.1, with plane waves and PAW, and any other functional is a single point on that structure, scaled to its own volume but for HSE06, which had one k-point and adds r²SCAN's change from that to its mesh. No segregation energy has been checked against a measurement. Any checks and tests that are quoted were made in another program, our DFT code, on like cells. On 33 cases in semiconductors, the two programs' segregation energies differed on average by 0.005 eV (2%) in r²SCAN and 0.004 (2%) in HSE06, and at most by 0.04 of 1.5 eV."}], "members": [{"member": "a vacancy of P, at a charge of +1", "note": "The two farthest sites differ by 0.058 eV, or 83% of the largest energy near the fault, so the reference is that uncertain. The lowest form found isn't the same at every site, so a lower one may have been missed at some.", "r2SCAN": -0.036, "HSE06": -0.04, "PBEsol": -0.039}, {"member": "C on a site of P, at a charge of −1", "r2SCAN": 0.041, "HSE06": 0.037, "PBEsol": 0.038}, {"member": "N on a site of P, neutral", "r2SCAN": -0.006, "HSE06": -0.013, "PBEsol": -0.009}, {"member": "O on a site of P, at a charge of +1", "r2SCAN": -0.014, "HSE06": -0.023, "PBEsol": -0.017}, {"member": "Si on a site of P, at a charge of −1", "r2SCAN": 0.038, "HSE06": 0.039, "PBEsol": 0.037}, {"member": "S on a site of P, at a charge of +1", "r2SCAN": -0.007, "HSE06": -0.008, "PBEsol": -0.006}, {"member": "Ge on a site of P, at a charge of −1", "r2SCAN": 0.036, "HSE06": 0.038, "PBEsol": 0.036}, {"member": "As on a site of P, neutral", "r2SCAN": -0.001, "HSE06": 0.0, "PBEsol": 0.0}, {"member": "Se on a site of P, at a charge of +1", "r2SCAN": -0.007, "HSE06": -0.007, "PBEsol": -0.005}, {"member": "Sn on a site of P, at a charge of −1", "r2SCAN": 0.027, "HSE06": 0.03, "PBEsol": 0.028}, {"member": "Sb on a site of P, neutral", "r2SCAN": -0.004, "HSE06": -0.002, "PBEsol": -0.004}, {"member": "Te on a site of P, at a charge of +1", "r2SCAN": -0.009, "HSE06": -0.007, "PBEsol": -0.007}, {"member": "Bi on a site of P, neutral", "r2SCAN": -0.008, "HSE06": -0.006, "PBEsol": -0.007}], "agreement": {"margin": 0.01, "all methods": {"on_each_member's_sign": {"agree": 6, "disagree": 0, "too_close_to_tell": 7}, "on_each_pair's_order": {"agree": 45, "disagree": 0, "too_close_to_tell": 33}}, "HSE06 against r2SCAN": {"on_each_member's_sign": {"agree": 6, "disagree": 0, "too_close_to_tell": 7}, "on_each_pair's_order": {"agree": 45, "disagree": 0, "too_close_to_tell": 33}, "mean_difference": -0.000923, "mean_absolute_difference_as_percent_of_the_mean_size": 16.2, "mean_absolute_difference_in_changes_between_members_as_percent_of_their_mean_size": 16.2}, "PBEsol against r2SCAN": {"on_each_member's_sign": {"agree": 6, "disagree": 0, "too_close_to_tell": 7}, "on_each_pair's_order": {"agree": 45, "disagree": 0, "too_close_to_tell": 33}, "mean_difference": -0.000385, "mean_absolute_difference_as_percent_of_the_mean_size": 9.0, "mean_absolute_difference_in_changes_between_members_as_percent_of_their_mean_size": 8.6}}}]}